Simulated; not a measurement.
{"property": "segregation of a dopant, solute or vacancy to a planar fault", "host": "GaP", "host_structure": "zinc-blende", "fault": "intrinsic stacking fault on (1 1 1)", "guest": "Mg on a site of Ga, at a charge of −1", "series": ["Guests on sites of Ga at the intrinsic stacking fault on (1 1 1) in zinc-blende GaP"], "definition": "A segregation energy is that of the cell with the guest at a site, less that with it at the reference, 12.2 Å from the fault's middle. A negative one means that the fault binds the guest. The cell has a uniform background of opposite charge, and no free carriers. The record is for this charge alone, which needn't be the stable one. The fault is polar: in r²SCAN an electron's potential energy steps by −0.003 eV across it, as the height rises towards the cation face. So a negative guest lies 0.003 eV higher anywhere below the fault, until free carriers screen the step. Its energies are shifted to count from the crystal on the other side, with the repeated cell's own field taken out. Every method takes r²SCAN's step, so they agree more than they otherwise would. ", "method": "r²SCAN in VASP 6.6.1, with plane waves and PAW, in a fixed periodic cell of 192 sites, in which the faults lie 25 Å apart and the guest 13.4 Å from its images. The learned potential PET-MAD, which knows no charge, relaxed 24 starts, with the guest or its neighbours pushed off each site. r²SCAN relaxed every atom, from each ideal site, shaken and without symmetry. It took the PAW files P, Ga and Mg, and our own optimiser moved the atoms. Any Bader charges are critic2's, on VASP's grid, and any moments are within the PAW spheres. The plane waves had a cutoff of 350 eV, with Gaussian smearing of 0.01 eV, and energies are taken to zero width. The k-mesh was 2×2×1, shifted off Γ. Each final structure was run with and without spin, unless it had closed shells and a gap of over 0.4 eV, and the lower state kept. HSE06 and PBEsol repeated the main sites as single points on r²SCAN's structures, at 350 and 350 eV. The structures were scaled by 1.001 for PBEsol, which brings the pure host to that functional's own volume. HSE06 began from r²SCAN's spin, at the one k-point (¼, ¼, ¼) and with a coarser grid for the orbitals, and its energies add r²SCAN's change from those to its own mesh and grid. There is no spin–orbit coupling, and no vibration or temperature. Neighbours are listed out to 2.89 Å, or to 1.22 times the nearest one's distance if that is more. The clean fault's and the perfect crystal's values are from smaller cells, with their own meshes and cutoffs. VASP's warning BRMIX is harmless where it comes from starting a charged cell with neutral atoms' densities.", "known_errors": "No segregation energy has been checked against a measurement. Wider or longer cells moved ten guests' energies by 0.003 eV (3%) on average, and at most by 0.019. A search with about three times the starts, and harder shakes, changed one of 32 cases drawn at random by over 0.01 eV: an interstitial H, by 0.08. None of those guests had a lone pair. Any checks and tests that are quoted were made in another program, our DFT code, on like cells. On 33 cases in semiconductors, the two programs' segregation energies differed on average by 0.005 eV (2%) in r²SCAN and 0.004 (2%) in HSE06, and at most by 0.04 of 1.5 eV.", "segregation_energy_on_the_site_nearest_the_fault's_middle_eV": {"r2SCAN": -0.051, "HSE06": -0.048, "PBEsol": -0.045}, "agreement": "The methods agree on the sign. They span 0.006, or 12% of their mean size.", "sites": [{"height_ang": 0.4, "segregation_energy_eV": {"r2SCAN": -0.051, "HSE06": -0.048, "PBEsol": -0.045}, "r2SCAN": {"without_the_guest": {"stacking": "hexagonal", "neighbours_ang": "3 P at 2.369, 1 P at 2.377"}, "neighbours_ang": "3 P at 2.469, 1 P at 2.476", "move_off_the_site_ang": 0.01, "bader_charge_e": 1.6, "gap_on_a_mesh_that_misses_the_band_edges_eV": 1.97}}, {"height_ang": -2.78, "segregation_energy_eV": {"r2SCAN": -0.025, "HSE06": -0.026, "PBEsol": -0.022}, "r2SCAN": {"without_the_guest": {"stacking": "hexagonal", "neighbours_ang": "3 P at 2.369, 1 P at 2.377"}, "neighbours_ang": "3 P at 2.463, 1 P at 2.468", "move_off_the_site_ang": 0.01, "bader_charge_e": 1.6, "gap_on_a_mesh_that_misses_the_band_edges_eV": 1.96}}, {"height_ang": 3.57, "segregation_energy_eV": {"r2SCAN": -0.022}, "r2SCAN": {"without_the_guest": {"stacking": "cubic", "neighbours_ang": "4 P at 2.368"}, "neighbours_ang": "3 P at 2.464, 1 P at 2.469", "move_off_the_site_ang": 0.02, "bader_charge_e": 1.6, "gap_on_a_mesh_that_misses_the_band_edges_eV": 1.96}}, {"height_ang": -5.94, "segregation_energy_eV": {"r2SCAN": 0.005}, "r2SCAN": {"without_the_guest": {"stacking": "cubic", "neighbours_ang": "4 P at 2.367"}, "neighbours_ang": "4 P at 2.459", "move_off_the_site_ang": 0.01, "bader_charge_e": 1.6, "gap_on_a_mesh_that_misses_the_band_edges_eV": 1.96}}, {"height_ang": 9.88, "segregation_energy_eV": {"r2SCAN": -0.001}, "r2SCAN": {"without_the_guest": {"stacking": "cubic", "neighbours_ang": "4 P at 2.367"}, "neighbours_ang": "4 P at 2.461", "move_off_the_site_ang": 0.01, "bader_charge_e": 1.6, "gap_on_a_mesh_that_misses_the_band_edges_eV": 1.96}}, {"height_ang": -12.25, "role": "the reference", "stands_at_eV": 0.003, "r2SCAN": {"without_the_guest": {"stacking": "cubic", "neighbours_ang": "4 P at 2.367"}, "neighbours_ang": "4 P at 2.461", "move_off_the_site_ang": 0.01, "bader_charge_e": 1.6, "gap_on_a_mesh_that_misses_the_band_edges_eV": 1.95}}], "clean_fault_r2SCAN": {"energy_mJ_per_m2": 45.1, "expansion_along_the_normal_ang": 0.031, "volume_for_each_site_ang3": 20.44}, "perfect_crystal_r2SCAN": {"space_group": "F-43m (216)", "unstrained_cell_to_which_the_indices_refer": {"a_ang": 5.466, "b_ang": 5.466, "c_ang": 5.466, "alpha": 90.0, "beta": 90.0, "gamma": 90.0}, "bulk_modulus_at_fixed_shape_and_sites_GPa": 91, "unstrained_gap_on_its_own_denser_mesh_eV": 1.9}, "structures_r2SCAN": {"about": "The atoms are those nearest the guest, in Å from it, with z along the fault's normal.", "cell_ang": [[11.596, -6.695, 0.0], [0.0, 13.39, 0.0], [0.0, 0.0, 25.28]], "at_a_height_of_0.4_ang": ["Mg 0.000 0.000 0.000", "P 0.000 2.327 -0.824", "P -2.015 -1.163 -0.824", "P 2.015 -1.163 -0.824", "P 0.000 0.003 2.476", "Ga 3.879 -0.025 -0.012", "Ga 1.961 -3.347 -0.012", "Ga -3.879 -0.025 -0.012", "Ga -1.918 3.372 -0.012", "Ga 1.917 3.373 -0.012", "Ga -1.962 -3.347 -0.011", "Ga 0.000 2.256 -3.161", "Ga -1.956 -1.130 -3.161", "Ga 1.955 -1.131 -3.161", "Ga -1.920 -1.106 3.196", "Ga 1.921 -1.107 3.197", "Ga 0.000 2.221 3.197", "P 0.000 -0.001 -3.939"], "at_the_reference": ["Mg 0.000 0.000 0.000", "P 2.007 1.159 -0.826", "P 0.000 -2.317 -0.827", "P -2.007 1.159 -0.826", "P 0.000 0.001 2.463", "Ga -1.922 -1.109 3.174", "Ga 1.922 -1.109 3.174", "Ga 0.000 2.221 3.174", "Ga 1.960 3.345 -0.024", "Ga 3.877 0.025 -0.024", "Ga -1.917 -3.369 -0.024", "Ga 1.917 -3.369 -0.024", "Ga -3.877 0.025 -0.024", "Ga -1.959 3.345 -0.024", "Ga 1.959 1.131 -3.155", "Ga 0.000 -2.262 -3.155", "Ga -1.959 1.131 -3.155"]}, "run_times": ["r²SCAN relaxation of the perfect crystal, in VASP (2 atoms): 101 s on 16 vCPUs (AMD EPYC).", "r²SCAN relaxation of a fault, with single points of it and of the perfect crystal, in VASP, 2 runs (16 to 28 atoms): 379 to 705 s each on 32 vCPUs (AMD EPYC).", "a search of a guest's sites and forms on the learned potential PET-MAD (192 atoms): 122 s on 16 vCPUs (AMD EPYC).", "r²SCAN runs of the wide cell without a guest, in VASP, 2 runs (192 atoms): 555 to 2,044 s each on 32 vCPUs (AMD EPYC).", "r²SCAN relaxation and single point of a guest at one site, in VASP, 6 runs (192 atoms): 1,146 to 2,025 s each on 32 vCPUs (AMD EPYC).", "HSE06 single points on r²SCAN's structures, in VASP, 3 runs (192 atoms): 1,719 to 3,940 s each on 32 vCPUs (AMD EPYC).", "PBEsol search for the perfect crystal's volume, in VASP (2 atoms): 11 s on 16 vCPUs (AMD EPYC).", "PBEsol single points on r²SCAN's structures, in VASP, 3 runs (192 atoms): 211 to 224 s each on 32 vCPUs (AMD EPYC)."]}